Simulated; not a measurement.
{"material": "Pm-3m HfRu(110) on Pm-3m CsHgF₃(110)", "family": "metals on semiconductors and insulators", "design": {"substrate": "CsHgF3", "film": "HfRu", "fit": 1}, "method": "One abrupt interface between two stoichiometric slabs in vacuum, at 0 K, with the film strained to the substrate. Indices are on the axes of each space group's standard setting. Each crystal was relaxed beforehand in r²SCAN+rVV10 in VASP. The learned potential PET-MAD ranked its faces and endings, and with D3 chose the arrangement, and but for magnetic metals and some other magnets set the film's thinning and inner displacements and each slab's far face, which DFT holds as they are. r²SCAN+rVV10 in our DFT code (PAW, 480 eV, dipole correction) relaxed up to 6 Å on each side of the interface, and the same atoms of each slab alone, for up to three pairs of endings. The values are those of the pair with the highest work of separation less the cost of its two cuts, which is the potential's less what the bare slabs gain in DFT. Band edges are those of the unstrained bulk crystals in HSE06, plus any spin–orbit shift from r²SCAN in VASP, lined up by the atoms' potentials in each slab's middle, and followed to the interface along any field there.", "check_against_measurements": {"summary": "The barriers were compared with published measurements on 249 pairs, whatever face was measured and with a pair's two barriers related by its measured gap, and were 0.45 eV off for electrons and 0.53 for holes (root mean square), with the largest misses on wide gaps. Their differences between two substrates under one metal beat predicting none, though for electrons only narrowly without the gaps of over 5 eV, but those between two metals on one substrate didn't: they were 0.44 eV off against 0.38, though 70% of those measured at 0.2 eV or more had the right sign. The works were compared with those of 62 pairs, mostly from liquid drops on ceramics or glass and then raised by 28% (the median by which the solid metals' calculated surface energies exceed their liquids' measured surface tensions), and were 0.76 J/m² too high on average, most of all on nitrides, SiC and diamond, and their differences were worse than predicting none (1.04 against 0.54 J/m²). The dipole is unchecked. Where two metals' barriers were calculated to differ by 0.65 eV or more, the measured difference was typically a third of that, so a ranking of metals is the calculation's, and may not hold in real contacts. The 25 electron barriers that were calculated at 0.6 eV or less, with 1.5 eV or more for holes, were 0.5 eV too low on average. About a fifth of the library was added after this comparison: most of its magnets, ordered alloys and semimetals, every crystal of over 24 atoms, and those with Pr, Nd or a noble gas. Eleven electron barriers with those metals, seven of them Cr's, were then 0.77 eV off, or 0.43 without Cr on BN, which was 2.2 eV too low. Three more were stopped unfinished.", "properties": {"electron barrier": {"bar": "missed, with an error in a change of substrate of 0.63 eV, against a bar of 0.40 and 1.31 for predicting no change", "least_change_taken_as_resolved": "0.65 eV"}, "hole barrier": {"bar": "missed, with an error in a change of substrate of 0.80 eV, against a bar of 0.40 and 1.71 for predicting no change", "least_change_taken_as_resolved": "0.8 eV"}}, "failed": {"a barrier's change between two metals on one substrate": "an error of 0.44 eV, against a bar of 0.40 and 0.38 for predicting no change", "work of separation": "an error in a change of 1.04 J/m², against a bar of 0.45 and 0.54 for predicting no change"}}, "known_limit": "Against measurements of liquid metals on crystals with a gap, this method's works of separation did worse than predicting no change. They are those of ideal, clean faces, and can be many times the measured ones, above all on diamond, SiC and nitrides.", "warnings": ["Nothing tests how far the two crystals would react in time, or whether this interface could be grown. Other faces, endings or oxygen contents can give very different values."], "caution": "Some of these results are doubtful; see the notes after them.", "substrate": {"formula": "CsHgF3", "space_group": "Pm-3m", "lattice_lengths_A": [4.573, 4.573, 4.573], "face": "(110)", "cells_in_the_ending": 1, "outer_planes_before_relaxing": "F, CsHgF at 1.6 Å (the cut goes through a plane of F₂, and leaves it partly filled, with F)", "on_the_relaxed_bare_face": "each element's outermost atom lies at a depth of 0.0 Å for F, 1.2 Å for Hg and 1.3 Å for Cs", "hse06_gap_eV": 2.33, "r2scan_rvv10_gap_without_spin_orbit_coupling_eV": 1.19, "spin_orbit_coupling_included": true, "bare_ionisation_energy_eV": 7.55, "bare_electron_affinity_eV": 5.22}, "film": {"formula": "HfRu", "space_group": "Pm-3m", "lattice_lengths_A": [3.219, 3.219, 3.219], "face": "(110)", "cells_in_the_ending": 1, "outer_planes_before_relaxing": "HfRu, HfRu at 2.3 Å", "on_the_relaxed_bare_face": "each element's outermost atom lies at a depth of 0.0 Å for Hf and 0.2 Å for Ru", "note": "The lattice lengths are the unstrained crystal's, and the bare levels the strained film's.", "bare_work_function_eV": 4.47}, "fit": "2 cells of HfRu(110) on 1 of CsHgF₃(110), with [1-10] along [001], in 29.6 Å² and 59 atoms; the film is strained by +0.4% and +0.4% in the plane and −0.2% along its normal", "values": {"electron_barrier_eV": -0.07, "hole_barrier_eV": 2.4, "work_of_separation_J_per_m2": 3.24, "shortest_distance_across_A": 2.01, "interface_dipole_eV": -0.69}, "standard_errors": {"electron_barrier_eV": 0.2, "hole_barrier_eV": 0.2, "interface_dipole_eV": 0.2}, "definitions": {"electron_barrier_eV": "The substrate's conduction edge less the Fermi level.", "hole_barrier_eV": "The Fermi level less the substrate's valence edge.", "work_of_separation_J_per_m2": "The energy to part the interface into two relaxed slabs, with the film still strained.", "shortest_distance_across_A": "The shortest distance between an atom of the substrate and one of the film.", "interface_dipole_eV": "How far joining raises the film's levels against the substrate's, from where a common vacuum level puts them.", "standard_errors": "Rough allowances for tied endings, a field in a slab, charge in r²SCAN's bands or a semimetal's gap on the k-mesh. They aren't statistical, and leave out the method's own error."}, "search": ["the learned potential PET-MAD, with D3's dispersion, relaxed 32 placings, and has a work of separation of 3.36 J/m² for this one", "CsHgF₃ ends, before relaxing and in one cell of its face, in F, CsHgF at 1.6 Å (the cut goes through a plane of F₂, and leaves it partly filled, with F)", "HfRu ends, before relaxing and in one cell of its face, in HfRu, HfRu at 2.3 Å"], "other_endings": [], "bonding": "shortest distance across 2.01 Å (Hf–F, the film's atom first); contacts within 1.17 times their covalent radii and 0.7 Å of both atoms' shortest: Hf–F 10.1 per nm² at 2.01–2.31 Å, Ru–F 3.4 per nm² at 2.23 Å, Ru–Hg 3.4 per nm² at 2.64 Å", "structure": {"cell_A": [[4.573, 0.0, 0.0], [0.0, 6.467, 0.0], [0.0, 0.0, 50.4]], "symbols": "F Cs Hg F F F Cs Hg F F F Cs Hg F F F Cs Hg F F F Cs Hg F F F Cs Hg F F F Cs Hg F F Hf Ru Hf Ru Hf Ru Hf Ru Hf Ru Hf Ru Hf Ru Hf Ru Hf Ru Hf Ru Hf Ru Hf Ru", "substrate_atoms": 35, "positions_from_the_learned_potential_A": [[2.28, 4.93, 7.43], [4.57, 6.31, 8.72], [2.29, 3.24, 8.65], [0.0, 2.89, 8.74], [2.29, 1.61, 10.06], [2.28, 4.86, 10.45], [0.0, 3.27, 11.9], [2.29, 0.06, 11.91], [0.0, 0.11, 11.9], [2.29, 4.85, 13.52], [2.29, 1.62, 13.52], [0.0, 0.0, 15.14], [2.29, 3.23, 15.14], [0.0, 3.23, 15.14], [2.29, 1.62, 16.75], [2.29, 4.85, 16.75], [0.0, 3.23, 18.37], [2.29, 0.0, 18.37], [0.0, 0.0, 18.37], [2.29, 4.85, 19.99], [2.29, 1.62, 19.99], [0.0, 0.0, 21.6], [2.29, 3.23, 21.6], [0.0, 3.23, 21.6], [2.29, 1.62, 23.22], [2.29, 4.85, 23.22], [0.01, 3.27, 24.76], [2.29, 0.06, 24.83], [0.0, 0.23, 24.82], [2.3, 4.86, 26.29], [2.25, 1.48, 26.99], [0.01, 6.04, 27.64], [2.11, 2.06, 29.15], [4.33, 3.74, 29.29], [2.84, 5.65, 30.17], [1.46, 0.64, 42.97], [3.74, 2.25, 42.75], [3.74, 0.64, 40.69], [1.46, 2.25, 40.64], [1.46, 0.64, 38.36], [3.74, 2.25, 38.36], [3.74, 0.63, 36.09], [1.46, 2.25, 36.12], [1.45, 0.63, 33.83], [3.74, 2.25, 33.82], [3.73, 0.61, 31.53], [1.37, 2.21, 31.69], [1.46, 3.87, 42.97], [3.74, 5.48, 42.75], [3.74, 3.87, 40.69], [1.46, 5.48, 40.64], [1.46, 3.87, 38.36], [3.74, 5.49, 38.36], [3.74, 3.87, 36.08], [1.46, 5.48, 36.11], [1.45, 3.87, 33.76], [3.73, 5.49, 33.8], [3.82, 3.85, 31.22], [1.31, 5.5, 31.75]], "relaxed_positions_A": [[2.28, 4.93, 7.43], [4.57, 6.31, 8.72], [2.29, 3.24, 8.65], [0.0, 2.89, 8.74], [2.29, 1.61, 10.06], [2.28, 4.86, 10.45], [0.0, 3.27, 11.9], [2.29, 0.06, 11.91], [0.0, 0.11, 11.9], [2.29, 4.85, 13.52], [2.29, 1.62, 13.52], [0.0, 0.0, 15.14], [2.29, 3.23, 15.14], [0.0, 3.23, 15.14], [2.29, 1.62, 16.75], [2.29, 4.85, 16.75], [0.0, 3.23, 18.37], [2.29, 0.0, 18.37], [0.0, 0.0, 18.37], [2.29, 4.85, 19.99], [2.29, 1.62, 19.99], [0.0, 0.0, 21.6], [2.29, 3.23, 21.6], [0.0, 3.23, 21.6], [2.29, 1.62, 23.22], [2.29, 4.85, 23.22], [-0.01, 3.27, 24.76], [2.27, 0.07, 24.84], [-0.02, 0.2, 24.74], [2.27, 4.84, 26.24], [2.22, 1.48, 26.87], [-0.02, 6.01, 27.62], [1.99, 2.06, 29.08], [4.18, 3.71, 29.24], [2.89, 5.69, 30.16], [1.49, 0.63, 42.94], [3.78, 2.25, 42.72], [3.78, 0.64, 40.66], [1.49, 2.25, 40.61], [1.49, 0.64, 38.33], [3.77, 2.25, 38.33], [3.78, 0.64, 36.06], [1.49, 2.26, 36.09], [1.49, 0.63, 33.81], [3.78, 2.26, 33.81], [3.77, 0.63, 31.54], [1.42, 2.21, 31.66], [1.49, 3.87, 42.94], [3.78, 5.48, 42.72], [3.78, 3.87, 40.66], [1.49, 5.48, 40.61], [1.49, 3.87, 38.33], [3.77, 5.49, 38.33], [3.78, 3.87, 36.05], [1.49, 5.48, 36.09], [1.5, 3.87, 33.74], [3.77, 5.49, 33.81], [3.84, 3.86, 31.22], [1.32, 5.51, 31.73]], "largest_force_eV_per_A": 0.02}, "notes_on_the_results": {"warnings": ["CsHgF₃'s bare levels, and so the dipole, are those of its partly filled plane, and may be far from a real surface's. So may the line-up, where the crystals hardly bond.", "The Fermi level has reached r²SCAN's own conduction band, whose carriers hold it back, so the barriers are less sure. The edges are read just behind the relaxed atoms.", "A negative barrier's size isn't reliable, since the edges were corrected after the charge had settled, and the k-mesh misses the band's extremum. It means that there is little or no barrier, and that the other is about the gap.", "The joined cell has rearranged, moving an atom of Hg in CsHgF₃ by 1.6 Å, and another search could end elsewhere.", "The crystals have begun to react or mix, and the values include that. These atoms have lost at least half of their shortest bonds to their own crystal, and are bonded to the other: 1 F of CsHgF₃ (from Hg to Hf)."]}, "run_times": ["structure search with the learned potential PET-MAD and D3 (59 atoms): 131 s on 16 vCPUs (AMD EPYC).", "r²SCAN+rVV10 potentials and edges of a bulk crystal in our DFT code (5 atoms): 5 s on 16 vCPUs (AMD EPYC).", "HSE06 band edges of a bulk crystal in our DFT code (5 atoms): 5 s on 16 vCPUs (AMD EPYC).", "r²SCAN+rVV10 relaxation of a slab in our DFT code, 3 runs (24 to 59 atoms): 32 to 316 s each on 16 vCPUs (AMD EPYC, Intel Xeon).", "r²SCAN+rVV10 single point of a slab in our DFT code, 3 runs (24 to 59 atoms): 61 to 437 s each on 16 vCPUs (Intel Xeon)."]}